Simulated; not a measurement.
{"property": "how strain changes a point defect's energies", "host": "rock-salt MgO", "formula": "MgO", "defect": "Co on a site of Mg", "symbol": "Co_Mg", "method": "Plane-wave PAW DFT, in a supercell of 160 sites with one k-point away from Γ, Gaussian smearing of 0.01 eV and no symmetry, at 0 K and without vibrations, dispersion or spin–orbit coupling. Each charge starts from its own lowest site, structure and spin, which a search of many sites, rebonded shapes and random moves had found in r²SCAN and HSE06, without strain. HSE06 relaxed the atoms to 0.005 eV/Å without strain, and to 0.01 at each strain of the series. DD-r²SCAN, r²SCAN and HSEsol each moved the atoms again, without strain. Each method has its own lattice and elastic constants, and its cutoff's middle is 510 eV in HSE06, 570 eV in DD-r²SCAN, 570 eV in r²SCAN and 570 eV in HSEsol. DD-r²SCAN is a dielectric-dependent global hybrid on r²SCAN, whose 33.3% of exact exchange is the inverse of r²SCAN's optical permittivity. G₀W₀ gives only the slope of the host's gap, on r²SCAN's orbitals and lattice and among 6×6×6 k-points. Each relaxed cell was searched for lower electronic states, with an open shell's net spin held. A strained one starts from the unstrained structure and magnetic order, so another form may come lower under strain. Dipoles come from the stress less the perfect supercell's, averaged over the defect's own symmetry. Charged formation energies have Kumagai and Oba's correction, with r²SCAN's static permittivity and its slope in the strain. Their dipoles take the band edge's own slope, in place of the program's estimated offset.", "known_error": "Against measurements, and as a share of their mean size, HSE06 missed the volumes of 12 dopants in Si, Ge, GaAs and diamond by 20% on average, the pressure shifts of 16 levels in Si, Ge, GaAs and InP by 19%, and the traceless dipoles of 6 defects in Si and diamond by 26%, with every clear sign right. Most of those levels' shifts are largely the band's own. No other host was checked, and so no oxide or nitride.", "definitions": "Strain and stress are positive in tension. The conventional cell's a lies along x and its b in the plane of x and y, and tensors are listed as xx, yy, zz, yz, xz and xy. The elastic dipole is minus the formation energy's slope in the strain, with the atoms' chemical potentials fixed. The relaxation volume is that energy's slope in the pressure, where 1 Å³ is 6.24 meV/GPa. It's the crystal's change of volume at a fixed number of sites. An atom's listed neighbours are only its nearest, and may leave out bonds that are over about a tenth longer. A charged defect's values depend on where its electrons go, and have the Fermi level tied to the valence band's top unless they name the conduction band. Where a strain splits either edge, dipoles and slopes take its mean, while the series takes the highest valence state and the lowest conduction one. Under biaxial strain the crystal is a film on the named plane with a free face, and under uniaxial stress a bar along the named direction with free sides, both by linear elasticity.", "notes": ["At the charge +1: Another spin lay close in the search, so the spin is uncertain.", "By the search it can also take the charge +2, at which it wasn't strained.", "All the methods share a supercell and k-point that needn't have the host's symmetry. Where an unpaired electron has nearly equal orbitals to choose from, that can pick one or turn the dipole.", "DD-r²SCAN has no value for the charge +1, since its spin was shared out differently.", "The series has no value for the charge +1 at any strain, since its run didn't start in the same electronic state.", "In r²SCAN the program doubted the state or energy of the charge 0 (changed_orbitals).", "At some strains the program doubted the state or energy of the charge 0 (changed_orbitals)."], "host_crystal": {"space_group": "Fm-3m", "a_b_c_Å": {"HSE06": [4.202, 4.202, 4.202], "DD-r²SCAN": [4.166, 4.166, 4.166], "r²SCAN": [4.204, 4.204, 4.204], "HSEsol": [4.175, 4.175, 4.175]}, "volume_per_atom_Å3": {"HSE06": 9.27, "DD-r²SCAN": 9.04, "r²SCAN": 9.29, "HSEsol": 9.1}, "bulk_modulus_GPa": {"HSE06": 167, "DD-r²SCAN": 181, "r²SCAN": 167, "HSEsol": 173}, "elastic_constants_in_HSE06_GPa": {"C11": 306, "C12": 97, "C44": 155}, "band_gap_eV": {"HSE06": 6.55, "DD-r²SCAN": 8.94, "r²SCAN": 5.69, "HSEsol": 6.69}, "gap_under_pressure_meV_per_GPa": {"HSE06": 64.5, "DD-r²SCAN": 64.7, "r²SCAN": 61.2, "HSEsol": 63.3, "G₀W₀": 73.0}, "dipole_to_add_per_unit_charge_for_the_conduction_band_in_HSE06_eV": [10.8, 10.8, 10.8, 0.0, 0.0, 0.0]}, "states": [{"charge": 1, "net_spin_μB": 0, "structure_in_HSE06": {"point_group_within_0.1_Å": "m-3m", "in_words": "One Co has 6 O at 1.98 Å, and lies on a site of Mg, which in the perfect crystal has 6 neighbours at a mean 2.10 Å.", "nearest_atoms_Å": ["Co 0.00 0.00 0.00", "O -1.98 0.00 0.00", "O 0.00 1.98 0.00", "O 0.00 0.00 -1.98", "O 0.00 0.00 1.98", "O 0.00 -1.98 0.00", "O 1.98 0.00 0.00"]}, "Bader_charges_and_volumes_in_HSE06": "Co +1.50 e and 7.4 Å³; the perfect host's Mg +1.74 e and 4.5 Å³; the perfect host's O -1.74 e and 14.1 Å³", "elastic_dipole_eV": {"HSE06": [-3.9, -3.9, -3.9, 0.0, 0.0, 0.0], "r²SCAN": [-3.2, -3.2, -3.2, 0.0, 0.0, 0.0], "HSEsol": [-4.3, -4.3, -4.3, 0.0, 0.0, 0.0]}, "relaxation_volume_Å3": {"HSE06": -3.7, "r²SCAN": -3.1, "HSEsol": -4.0}, "relaxation_volume_with_the_Fermi_level_at_the_conduction_band_Å3": {"HSE06": 6.6, "r²SCAN": 6.7, "HSEsol": 6.1}, "slopes_of_the_formation_energy": {"meV_per_%_of_biaxial_strain": {"(0 0 1)": {"HSE06": 53, "r²SCAN": 44, "HSEsol": 60}}, "meV_per_%_of_strain_under_uniaxial_stress": {"[1 1 0]": {"HSE06": 25, "r²SCAN": 21, "HSEsol": 28}}}}, {"charge": 0, "net_spin_μB": 3, "structure_in_HSE06": {"point_group_within_0.04_Å": "m-3m", "in_words": "One Co has 6 O at 2.12 Å, and lies on a site of Mg, which in the perfect crystal has 6 neighbours at a mean 2.10 Å. The largest moments, in μB, are 2.67 on Co.", "nearest_atoms_Å": ["Co 0.00 0.00 0.00", "O 0.00 0.00 -2.12", "O 0.00 0.00 2.12", "O 2.12 0.00 0.00", "O -2.12 0.00 0.00", "O 0.00 2.12 0.00", "O 0.00 -2.12 0.00"]}, "Bader_charges_and_volumes_in_HSE06": "Co +1.32 e and 8.8 Å³", "elastic_dipole_eV": {"HSE06": [0.7, 0.7, 0.7, 0.0, 0.0, 0.0], "DD-r²SCAN": [1.0, 1.0, 1.0, 0.0, 0.0, 0.0], "r²SCAN": [0.5, 0.5, 0.5, 0.0, 0.0, 0.0], "HSEsol": [0.4, 0.4, 0.4, 0.0, 0.0, 0.0]}, "relaxation_volume_Å3": {"HSE06": 0.7, "DD-r²SCAN": 0.9, "r²SCAN": 0.5, "HSEsol": 0.4}, "slopes_of_the_formation_energy": {"meV_per_%_of_biaxial_strain": {"(0 0 1)": {"HSE06": -9, "DD-r²SCAN": -15, "r²SCAN": -7, "HSEsol": -5}}, "meV_per_%_of_strain_under_uniaxial_stress": {"[1 1 0]": {"HSE06": -5, "DD-r²SCAN": -7, "r²SCAN": -3, "HSEsol": -3}}}}, {"charge": -1, "net_spin_μB": 2, "structure_in_HSE06": {"point_group_within_0.04_Å": "m-3m", "in_words": "One Co has 6 O at 2.21 Å and 12 Mg at 2.93 Å, and lies on a site of Mg, which in the perfect crystal has 6 neighbours at a mean 2.10 Å. The largest moments, in μB, are 1.87 on Co.", "nearest_atoms_Å": ["Co 0.00 0.00 0.00", "O 0.00 0.00 -2.21", "O 0.00 0.00 2.21", "O 0.00 -2.21 0.00", "O 2.21 0.00 0.00", "O -2.21 0.00 0.00", "O 0.00 2.21 0.00", "Mg -2.07 2.07 0.00", "Mg -2.07 0.00 2.07", "Mg 0.00 2.07 2.07", "Mg 2.07 2.07 0.00", "Mg -2.07 -2.07 0.00", "Mg 0.00 -2.07 -2.07", "Mg 2.07 0.00 -2.07", "Mg 2.07 -2.07 0.00", "Mg -2.07 0.00 -2.07", "Mg 0.00 2.07 -2.07", "Mg 0.00 -2.07 2.07", "Mg 2.07 0.00 2.07"]}, "Bader_charges_and_volumes_in_HSE06": "Co +0.68 e and 10.9 Å³", "elastic_dipole_eV": {"HSE06": [3.6, 3.6, 3.6, 0.0, 0.0, 0.0], "DD-r²SCAN": [4.1, 4.1, 4.1, 0.0, 0.0, 0.0], "r²SCAN": [3.3, 3.3, 3.3, 0.0, 0.0, 0.0], "HSEsol": [3.2, 3.2, 3.2, 0.0, 0.0, 0.0]}, "relaxation_volume_Å3": {"HSE06": 3.5, "DD-r²SCAN": 3.6, "r²SCAN": 3.2, "HSEsol": 2.9}, "relaxation_volume_with_the_Fermi_level_at_the_conduction_band_Å3": {"HSE06": -6.8, "DD-r²SCAN": -6.8, "r²SCAN": -6.6, "HSEsol": -7.2}, "slopes_of_the_formation_energy": {"meV_per_%_of_biaxial_strain": {"(0 0 1)": {"HSE06": -50, "DD-r²SCAN": -57, "r²SCAN": -46, "HSEsol": -44}}, "meV_per_%_of_strain_under_uniaxial_stress": {"[1 1 0]": {"HSE06": -24, "DD-r²SCAN": -27, "r²SCAN": -22, "HSEsol": -21}}}}], "levels": [{"transition": "(+1/0)", "above_the_valence_band_eV": {"HSE06": 1.74, "r²SCAN": 1.68, "HSEsol": 1.96}, "growth_of_its_distance_from_the_valence_band_meV_per_GPa": {"HSE06": 27, "r²SCAN": 22, "HSEsol": 27}, "growth_of_its_distance_from_the_conduction_band_meV_per_GPa": {"HSE06": 37, "r²SCAN": 39, "HSEsol": 36}}, {"transition": "(0/-1)", "above_the_valence_band_eV": {"HSE06": 5.07, "DD-r²SCAN": 6.57, "r²SCAN": 4.08, "HSEsol": 5.08}, "growth_of_its_distance_from_the_valence_band_meV_per_GPa": {"HSE06": 18, "DD-r²SCAN": 17, "r²SCAN": 17, "HSEsol": 16}, "growth_of_its_distance_from_the_conduction_band_meV_per_GPa": {"HSE06": 47, "DD-r²SCAN": 48, "r²SCAN": 45, "HSEsol": 47}}], "agreement_of_the_methods": "Each of the defect's volumes and slopes has 3 to 4 methods. Of the 14 that aren't close to zero, they agree on every sign, and their range is a median 21% of the largest size. They agree on the order of the charges' volumes.", "series_in_HSE06": {"hydrostatic_pressure": {"volume_change_%": [-1.5, 0.0, 1.5], "pressure_GPa": [2.59, 0.0, -2.42], "band_gap_eV": [6.718, 6.554, 6.395], "charge_+1": {"change_in_formation_energy_meV": [null, 0, null], "the_same_at_the_conduction_band_meV": [null, 0, null], "mean_distance_from_Co_to_its_6_nearest_O_Å": [null, 1.979, null]}, "charge_0": {"change_in_formation_energy_meV": [11, 0, -10], "mean_distance_from_Co_to_its_6_nearest_O_Å": [2.114, 2.124, 2.134]}, "charge_-1": {"change_in_formation_energy_meV": [54, 0, -54], "mean_distance_from_Co_to_its_6_nearest_O_Å": [2.199, 2.211, 2.223]}, "(+1/0)_above_the_valence_band_eV": [null, 1.736, null], "(0/-1)_above_the_valence_band_eV": [5.116, 5.073, 5.029]}, "biaxial_strain_on_(0 0 1)": {"strain_%": [-2.0, -1.0, 0.0, 1.0, 2.0], "stress_GPa": [-7.76, -3.63, 0.0, 3.2, 6.02], "volume_change_per_unit_strain": 1.36, "band_gap_eV": [6.792, 6.671, 6.554, 6.392, 6.232], "rise_of_the_valence_top_beyond_its_mean_slope_meV": [51, 29, 0, 15, 28], "charge_+1": {"change_in_formation_energy_meV": [null, null, 0, null, null], "the_same_at_the_conduction_band_meV": [null, null, 0, null, null], "mean_distance_from_Co_to_its_6_nearest_O_Å": [null, null, 1.979, null, null]}, "charge_0": {"change_in_formation_energy_meV": [20, 10, 0, -9, -19], "mean_distance_from_Co_to_its_6_nearest_O_Å": [2.106, 2.115, 2.124, 2.133, 2.142]}, "charge_-1": {"change_in_formation_energy_meV": [44, 19, 0, -65, -130], "mean_distance_from_Co_to_its_6_nearest_O_Å": [2.19, 2.2, 2.211, 2.222, 2.233]}, "(+1/0)_above_the_valence_band_eV": [null, null, 1.736, null, null], "(0/-1)_above_the_valence_band_eV": [5.096, 5.082, 5.073, 5.017, 4.961]}, "uniaxial_stress_along_[1 1 0]": {"strain_%": [-1.0, 0.0, 1.0], "stress_GPa": [-3.36, 0.0, 3.15], "volume_change_per_unit_strain": 0.65, "band_gap_eV": [6.59, 6.554, 6.438], "rise_of_the_valence_top_beyond_its_mean_slope_meV": [33, 0, 45], "charge_+1": {"change_in_formation_energy_meV": [null, 0, null], "the_same_at_the_conduction_band_meV": [null, 0, null], "mean_distance_from_Co_to_its_6_nearest_O_Å": [null, 1.979, null]}, "charge_0": {"change_in_formation_energy_meV": [5, 0, -6], "mean_distance_from_Co_to_its_6_nearest_O_Å": [2.119, 2.124, 2.128]}, "charge_-1": {"change_in_formation_energy_meV": [-11, 0, -71], "mean_distance_from_Co_to_its_6_nearest_O_Å": [2.206, 2.211, 2.216]}, "(+1/0)_above_the_valence_band_eV": [null, 1.736, null], "(0/-1)_above_the_valence_band_eV": [5.057, 5.073, 5.008]}}, "run_times": ["HSE06 relaxation and search for lower states of the perfect supercell, in the DFT code (160 atoms): 27 s on one H100.", "HSE06 relaxation and search for lower states, in the DFT code, 4 runs (160 atoms): 30 to 241 s each on one H100.", "HSE06 relaxations and searches for lower states under strain of the perfect supercell, in the DFT code (160 atoms): 40 s on one H100.", "HSE06 relaxations and searches for lower states under strain of the perfect supercell, in the DFT code, 2 runs (160 atoms): 38 to 82 s each on one H200.", "HSE06 relaxations and searches for lower states under strain, in the DFT code, 3 runs (160 atoms): 241 to 628 s each on one H100.", "DD-r²SCAN relaxation and search for lower states of the perfect supercell, in the DFT code (160 atoms): 33 s on one H200.", "DD-r²SCAN relaxation and search for lower states, in the DFT code, 3 runs (160 atoms): 49 to 366 s each on one H100.", "r²SCAN relaxation and search for lower states of the perfect supercell, in the DFT code (160 atoms): 104 s on 8 vCPUs (AMD EPYC).", "r²SCAN relaxation and search for lower states, in the DFT code, 3 runs (160 atoms): 304 to 2,040 s each on 8 vCPUs (AMD EPYC, Intel Xeon).", "HSEsol relaxation and search for lower states of the perfect supercell, in the DFT code (160 atoms): 41 s on one H200.", "HSEsol relaxation and search for lower states, in the DFT code, 3 runs (160 atoms): 40 to 126 s each on one H100."]}